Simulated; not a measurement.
{"film": "amorphous InGaZnO₄ (cooled at 3 K/ps)", "defect": "one added F", "series": "Added F atoms in amorphous InGaZnO₄ (cooled at 3 K/ps), from site to site", "method": "Plane-wave PAW DFT in our DFT code, at the one k-point (¼, ¼, ¼) and at the film's own fixed lattice. r²SCAN found the structures, with the middle of a smooth cutoff at 330 eV in the searches and then at 540 eV. HSE06, DD-PBE0 and HISS are single points at those structures, at 510 eV. DD-PBE0 has 1/ε∞ = 0.275 of exact exchange, by the film's calculated ε∞, and HISS is a double range-separated hybrid. An even number of electrons was relaxed without spin, and then tested for a lower magnetic state in r²SCAN, but not in the hybrids. \"HSE06, relaxed\" is no single point, but has each structure converged again in HSE06. At each charge DFT relaxed starting structures about the site. Where a first round of those gave a form of the wanted sort, with an even number of electrons, a learned potential proposed more. The lowest form of that sort was taken, which needn't be the lowest in the cell. Where hops were searched, it then settled, step by step, into any lower minimum that it reaches with its charge kept, either over less than 0.2 eV or, if that minimum is no hop away, by a way no higher than its lowest hop. The film wasn't annealed about it. Only the ion F⁻ was searched, between the film's atoms or in the place of an O that it pushes out. The first starts lay within about 3.5 Å of the chosen O, and were followed wherever they relaxed to. A hop moves the defect by over 1.5 Å, or changes which anions are bonded to each other. It keeps its charge all the way, and in r²SCAN has a barrier back of at least 0.15 eV. Ways on which the charge leaves for a band weren't aimed at, and don't count. A move of under 2.5 Å counts only if the ion both loses a metal and gains one. Changing places with an O was hardly searched. A hop may only cross the void that it's in, and leaving that can take several times as much, so the lowest doesn't show how mobile it is. A hop's barrier is r²SCAN's highest saddle over the start, with no zero-point energy or correction for images. Where it has several, those within 0.1 eV of that one were tested too, and some lower ones, as where its prefactor is large. Its rate adds the waiting time over any of them that lengthens the wait by a quarter or more in some method. An untested one may still be the slowest. A rate is along that one way, and counts no time in any minimum but the start. A hop's end may fall further. A single hop may be undone, so these aren't the activation energies of diffusion. Climbing-image nudged elastic bands (NEBs) ran towards the likeliest neighbouring minima. A saddle was sought at each hump, and any that converged was relaxed down both sides, until saddles, or NEBs with no hump, joined the two ends, or a few rounds had run. The lowest hops found are given, with each sort of end in turn. Rates are from harmonic transition-state theory with quantum modes and no thermal expansion, times Skodje and Truhlar's tunnelling factor for a parabolic barrier. A prefactor is one saddle's rate divided by exp(−barrier/kT), so it includes the zero-point energy, which the barrier leaves out. Every method's rate has r²SCAN's prefactor, in which any other mode within 15 cm⁻¹ of zero counts as 15. The modes are the whole cell's, at the lower cutoff. Structures and charges are r²SCAN's. A way that was still unjoined after a few rounds of NEBs was dropped, unless those put it under every joined hop, in which case more were run. In, Ga and Zn count as bonded to O, F or N within 2.65, 2.35 and 2.5 Å, and to Cl within 0.35 more. Two anions are bonded within 2.1 Å, or 2.3 with Cl. A metal's count of O leaves out an added O₂. Its bond to O is broken or made if it passes that length by 0.15 Å on both sides.", "film's_making": "The film is modelled by 8 cubic, periodic and stoichiometric cells of 168 atoms, with no surface and no hydrogen of their own. A learned potential cooled each from a melt, at 3 K/ps from 1,900 to 700 K, at no pressure. r²SCAN relaxed the cells to zero pressure, though a cube keeps a shear stress of about 1 GPa, and aged them: it put a vacancy (neutral, and +2) or a proton at each O, or a hydride beside each metal atom, relaxed, undid that and relaxed again, and kept any form that was over 0.04 eV lower with no O–O or metal–metal bond. A wider search can still find lower ones. A sputtered or ALD film isn't made so, and its structure may differ.", "known_errors": "At 14 sites of seven such defects in two compositions, r²SCAN's search was repeated with about twice the starts and paths. Two, of F and Cl in an O's place, found lower starts and hadn't ended. Of the others' 14 lowest barriers, eight stayed within 0.05 eV, and six fell, by 3 to 23%, so a lower hop is often missed. Converged again in cells four times as large, in r²SCAN at the lower cutoff, 13 barriers moved by 0.06 eV (root mean square; 4% of their mean), and one of them by about 20%. Another, which moves 26 atoms, didn't converge there. At the same structures, 94 r²SCAN barriers, none of them O₂'s, differed in VASP by 0.05 eV (root mean square; 4% of their mean), and the oxide ion's by 9%. Against the RPA at the same structures, 131 barriers of F, Cl, N₂ and the oxide ion differed by 8% in r²SCAN, 4% in HSE06, 5% in DD-PBE0 and 14% in HISS (root mean squares, over their mean of 1.3 eV). These defects' prefactors weren't tested, and nor was the harmonic approximation.", "lab_check": "We know of no measured barrier or rate that is surely this defect's, so these values are unchecked.", "cell": {"atoms": "In24 Ga24 Zn24 O96", "side_Å": 12.9, "film's_density_g/cm³": 5.88}, "site": "cell 7, site 75, an O that was chosen at random, apart from its cell's others", "charges": [{"charge": "−1", "start": {"it_is": "a fluoride ion", "its_anions": [{"atom": "F", "its_metals_(and_how_many_O_each_has)": "Ga at 2.07 Å (4 O), In at 2.12 Å (4 O)", "Bader_charge_e": -0.81}]}, "search": "21 relaxations at neighbouring places, 29 NEBs and 25 saddles, some of which may be the same", "hops": [{"hop": "F moves to another place", "its_move_Å": 4.17, "its_metals": {"kept": "none", "lost": "InGa", "gained": "InGa"}, "saddles_on_the_way": 3, "film's_change": {"furthest_move": "F by 4.17 Å", "move_over_0.5_Å": "1 F, 2 O, 1 Zn and 1 In", "bonds_broken": "1 In–O and 2 Zn–O", "bonds_made": "2 In–O, 1 Ga–O and 1 Zn–O"}, "saddle": {"its_unstable_mode_moves_most": "F", "its_anions": [{"atom": "F", "its_metals_(and_how_many_O_each_has)": "Ga at 2.09 Å (4 O), In at 2.27 Å (6 O)", "Bader_charge_e": -0.82}], "atoms_within_3.5_Å_of_the_moving_F_xyz": "F 0.00 0.00 0.00; Ga -1.93 0.28 0.75; In 0.64 -2.17 0.18; O -1.13 -1.32 1.59; O -1.88 1.39 -0.78; O 1.97 -1.09 -1.16; Ga -0.40 2.47 -1.08; Ga 1.24 0.00 -2.44; O 1.16 1.75 -1.76; O -1.38 1.33 2.24; O 2.21 -1.61 1.48; In -0.05 -0.26 3.11; Ga 3.08 -0.53 0.24; O -0.38 -0.14 -3.25; In -2.25 0.26 -2.52; O 0.09 3.46 0.38", "imaginary_wavenumber_cm⁻¹": 77}, "end": {"it_is": "a fluoride ion", "its_anions": [{"atom": "F", "its_metals_(and_how_many_O_each_has)": "In at 2.07 Å (5 O), Ga at 2.22 Å (4 O)", "Bader_charge_e": -0.79}]}, "end_over_the_start_eV": {"r²SCAN": 0.36, "HSE06": 0.39, "DD-PBE0": 0.39, "HISS": 0.34, "HSE06, relaxed": 0.38}, "barrier_eV": {"r²SCAN": 1.34, "HSE06": 1.32, "DD-PBE0": 1.31, "HISS": 1.29, "HSE06, relaxed": 1.29}, "barrier's_range_across_methods": {"eV": 0.05, "percent_of_their_mean": 4}, "zero-point_change_eV": 0.01, "rates": {"100 °C": {"prefactor_THz": 11.0, "log10_of_the_rate_per_second": {"r²SCAN": -5.0, "HSE06": -4.8, "DD-PBE0": -4.7, "HISS": -4.3, "HSE06, relaxed": -4.4}, "range_in_decades": 0.7}, "250 °C": {"prefactor_THz": 13.0, "log10_of_the_rate_per_second": {"r²SCAN": 0.2, "HSE06": 0.4, "DD-PBE0": 0.4, "HISS": 0.7, "HSE06, relaxed": 0.6}, "range_in_decades": 0.5}, "400 °C": {"prefactor_THz": 14.0, "log10_of_the_rate_per_second": {"r²SCAN": 3.1, "HSE06": 3.3, "DD-PBE0": 3.3, "HISS": 3.5, "HSE06, relaxed": 3.4}, "range_in_decades": 0.4}}}, {"hop": "F moves to another place", "its_move_Å": 2.95, "its_metals": {"kept": "In", "lost": "Ga", "gained": "InGa"}, "saddles_on_the_way": 1, "film's_change": {"furthest_move": "F by 2.95 Å", "move_over_0.5_Å": "1 F, 2 O and 1 Zn", "bonds_broken": "2 Zn–O", "bonds_made": "1 In–O and 2 Zn–O"}, "saddle": {"its_unstable_mode_moves_most": "O", "its_anions": [{"atom": "F", "its_metals_(and_how_many_O_each_has)": "Ga at 1.86 Å (4 O), In at 2.16 Å (4 O), In at 2.55 Å (5 O)", "Bader_charge_e": -0.8}], "moving_O's_metals": "Ga at 1.78 Å (4 O), Ga at 1.81 Å (4 O)", "atoms_within_3.5_Å_of_the_moving_O_xyz": "O 0.00 0.00 0.00; Ga 1.05 -1.20 -0.79; Ga -1.29 1.26 0.09; O -0.52 2.11 1.87; F -0.47 2.84 -0.46; Zn -1.80 -2.27 -0.37; O -2.59 0.57 1.21; O -0.04 -2.76 -1.09; O 2.63 -1.43 0.05; Ga -1.84 -0.49 2.51; O -2.26 1.53 -1.59; O 1.37 -1.17 -2.62; Ga 1.27 2.48 1.68; O -1.83 -2.23 1.66; O 2.38 0.94 2.25", "imaginary_wavenumber_cm⁻¹": 73}, "end": {"it_is": "a fluoride ion", "its_anions": [{"atom": "F", "its_metals_(and_how_many_O_each_has)": "Ga at 1.87 Å (4 O), In at 2.22 Å (5 O), In at 2.29 Å (5 O)", "Bader_charge_e": -0.79}]}, "end_over_the_start_eV": {"r²SCAN": 0.99, "HSE06": 1.04, "DD-PBE0": 1.03, "HISS": 1.01}, "barrier_eV": {"r²SCAN": 1.35, "HSE06": 1.41, "DD-PBE0": 1.41, "HISS": 1.45, "HSE06, relaxed": 1.4}, "barrier's_range_across_methods": {"eV": 0.11, "percent_of_their_mean": 8}, "zero-point_change_eV": -0.02, "rates": {"100 °C": {"prefactor_THz": 22.0, "log10_of_the_rate_per_second": {"r²SCAN": -4.8, "HSE06": -5.7, "DD-PBE0": -5.8, "HISS": -6.3, "HSE06, relaxed": -5.6}, "range_in_decades": 1.4}, "250 °C": {"prefactor_THz": 23.0, "log10_of_the_rate_per_second": {"r²SCAN": 0.4, "HSE06": -0.3, "DD-PBE0": -0.3, "HISS": -0.6, "HSE06, relaxed": -0.2}, "range_in_decades": 1.0}, "400 °C": {"prefactor_THz": 23.0, "log10_of_the_rate_per_second": {"r²SCAN": 3.3, "HSE06": 2.8, "DD-PBE0": 2.8, "HISS": 2.5, "HSE06, relaxed": 2.8}, "range_in_decades": 0.8}}, "notes": ["At the end, relaxing in HSE06 led to another structure, with a move of 0.7 Å, so that has no value."]}], "barriers_of_the_other_hops_that_were_found,_in_r²SCAN_at_the_lower_cutoff_eV": [1.49, 1.5]}], "note_on_the_runs": "A run of rough relaxations has up to four, with the time of all and the steps of the longest.", "run_times": ["rough r²SCAN relaxations of a search, in our DFT code, 6 runs (169 atoms): 110 to 786 s each on 4 vCPUs (AMD EPYC).", "rough r²SCAN bands, with their saddles and descents, in our DFT code, 29 runs (169 atoms): 388 to 6,264 s each on 4 vCPUs (AMD EPYC, AMD EPYC 9755, Intel Xeon).", "r²SCAN saddle search and single point, in our DFT code, 2 runs (169 atoms): 313 to 345 s each on 8 vCPUs (AMD EPYC 9755).", "single points in HSE06, DD-PBE0, HISS, with the search for lower states, in our DFT code, 4 runs (169 atoms): 38 to 64 s each on one H100.", "HSE06 saddle search and single point, in our DFT code, 2 runs (169 atoms): 37 to 65 s each on one H100.", "r²SCAN relaxation and single point, in our DFT code, 2 runs (169 atoms): 215 to 252 s each on 8 vCPUs (AMD EPYC, AMD EPYC 9755).", "HSE06 relaxation and single point, in our DFT code, 2 runs (169 atoms): 23 to 25 s each on one H100.", "the whole cell's rough r²SCAN force constants, by finite differences, in our DFT code, 3 runs (169 atoms): 202 to 237 s each on one H100."]}